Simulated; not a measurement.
{"material": "amorphous Si₈₁La₁₉ oxide", "family": "silicate, aluminate and oxynitride glasses", "design": {"Al": 0, "Mg": 0, "Sr": 0, "La": 19, "Y": 0, "Sc": 0, "Ta": 0, "Ti": 0, "nitrogen": 0}, "nominal_atomic_percent": {"Si": 27.88, "La": 6.54, "O": 65.58}, "method": "One small cell of this glass, which a learned potential quenched from the melt. r²SCAN in the DFT code relaxed the atoms without spin, in a cell whose volume the potential had set, and HSE06 was run on the result. A gap lies between a cell's highest filled and lowest empty levels at Γ, so tail and defect states count. The formation energy is from the elements' crystals and O₂ and N₂ molecules, with no correction. The quench is many orders of magnitude faster than any real melt's, and the glass has no hydrogen or pores, so a deposited film may be denser or lighter. This composition may crystallise or unmix when it is really melted.", "check_against_measurements": "None of these values has been checked against measurements.", "atoms_in_the_cell": {"La": 6, "O": 53, "Si": 22}, "shows_crystalline_order": false, "formation_energy_ev_per_atom": -3.066, "r2scan_gap_ev": 4.748, "hse06_gap_ev": 6.019, "relaxation": {"converged": true, "steps": 8, "energy_change_ev": -0.15, "largest_force_left_ev_per_angstrom": 0.03}, "structure_from_the_learned_potential": {"cubic_cell_side_angstrom": 10.74, "positions_angstrom": {"La": [[5.329, 10.25, 5.537], [10.149, 1.511, 4.329], [9.512, 5.287, 3.938], [9.377, 9.987, 7.298], [2.036, 2.169, 9.963], [6.125, 7.899, 9.734]], "O": [[3.774, 7.171, 6.232], [4.986, 8.92, 3.805], [1.602, 8.815, 3.751], [8.736, 1.518, 6.447], [5.143, 9.628, 8.581], [10.202, 9.746, 0.411], [7.845, 5.741, 9.532], [8.427, 8.018, 8.533], [5.024, 5.228, 1.266], [0.783, 3.41, 4.479], [9.439, 2.929, 2.603], [9.098, 3.883, 0.102], [3.251, 10.099, 2.196], [0.195, 6.808, 4.676], [7.692, 9.827, 3.306], [5.996, 3.592, 4.038], [1.028, 3.703, 8.649], [2.891, 4.821, 5.408], [5.753, 9.718, 1.35], [10.275, 5.93, 8.398], [0.93, 0.541, 3.02], [2.515, 2.307, 6.081], [5.216, 2.622, 1.782], [2.489, 5.615, 1.961], [8.03, 0.382, 1.02], [2.092, 6.069, 7.937], [3.405, 2.929, 3.683], [5.384, 1.079, 3.967], [10.245, 8.065, 2.389], [4.245, 7.66, 1.536], [1.322, 5.672, 10.382], [8.079, 7.199, 4.157], [5.467, 5.249, 5.94], [2.736, 8.572, 8.245], [2.894, 0.067, 9.732], [6.474, 3.695, 10.463], [8.941, 0.293, 9.211], [7.983, 4.062, 5.824], [0.926, 3.5, 1.042], [7.968, 8.501, 1.038], [3.819, 3.381, 10.439], [10.291, 1.604, 0.379], [4.336, 6.188, 3.721], [10.557, 5.475, 1.954], [9.821, 7.175, 10.617], [0.692, 0.341, 6.358], [6.257, 2.677, 6.63], [3.353, 0.133, 7.171], [9.804, 9.218, 4.667], [2.85, 0.063, 4.755], [7.538, 9.332, 5.854], [8.152, 3.315, 8.441], [4.576, 6.737, 8.757]], "Si": [[8.175, 8.745, 4.478], [10.047, 3.067, 1.131], [5.093, 3.718, 0.588], [3.313, 7.094, 7.83], [7.318, 9.86, 1.738], [7.901, 2.777, 6.959], [2.13, 10.296, 3.357], [4.963, 2.485, 3.363], [2.228, 0.715, 6.134], [2.352, 3.404, 4.861], [4.091, 5.883, 5.286], [1.005, 5.287, 8.816], [4.531, 9.1, 2.296], [9.143, 6.736, 9.2], [1.157, 5.163, 1.162], [9.626, 8.334, 0.948], [3.549, 9.961, 8.559], [0.146, 8.18, 3.894], [7.872, 4.112, 9.827], [9.334, 0.338, 0.008], [6.314, 3.951, 5.559], [4.005, 6.147, 2.138]]}}, "structure_relaxed_by_dft": {"cubic_cell_side_angstrom": 10.74, "positions_angstrom": {"La": [[5.35, 10.328, 5.522], [10.124, 1.46, 4.245], [9.546, 5.286, 4.006], [9.438, 10.027, 7.305], [2.063, 2.144, 10.096], [6.202, 7.959, 9.653]], "O": [[3.764, 7.12, 6.27], [5.002, 8.917, 3.843], [1.65, 8.854, 3.764], [8.751, 1.525, 6.422], [5.126, 9.622, 8.554], [10.15, 9.745, 0.25], [7.893, 5.753, 9.468], [8.542, 8.027, 8.507], [4.999, 5.248, 1.334], [0.77, 3.358, 4.474], [9.369, 2.934, 2.595], [9.057, 3.88, 0.096], [3.296, 10.138, 2.188], [0.227, 6.848, 4.636], [7.707, 9.84, 3.313], [5.983, 3.608, 4.018], [1.041, 3.647, 8.74], [2.822, 4.804, 5.418], [5.76, 9.624, 1.37], [10.354, 5.905, 8.412], [0.952, 0.55, 2.948], [2.543, 2.293, 6.091], [5.195, 2.641, 1.743], [2.457, 5.547, 2.039], [7.98, 0.344, 0.995], [2.186, 5.967, 8.015], [3.405, 2.927, 3.685], [5.412, 1.102, 3.916], [10.322, 8.207, 2.341], [4.124, 7.655, 1.632], [1.32, 5.675, 10.45], [8.135, 7.237, 4.165], [5.401, 5.156, 5.998], [2.726, 8.538, 8.237], [2.86, 0.054, 9.669], [6.436, 3.79, 10.446], [8.834, 0.357, 9.17], [7.946, 4.057, 5.831], [0.842, 3.517, 1.091], [7.999, 8.485, 1.047], [3.794, 3.474, 10.437], [10.219, 1.588, 0.375], [4.333, 6.154, 3.773], [10.527, 5.563, 2.015], [9.844, 7.151, 10.621], [0.712, 0.335, 6.302], [6.25, 2.59, 6.58], [3.369, 0.075, 7.113], [9.846, 9.258, 4.654], [2.885, 0.127, 4.701], [7.589, 9.389, 5.861], [8.1, 3.292, 8.438], [4.634, 6.772, 8.78]], "Si": [[8.222, 8.776, 4.493], [9.987, 3.042, 1.125], [5.064, 3.783, 0.588], [3.338, 7.069, 7.869], [7.321, 9.814, 1.751], [7.879, 2.753, 6.943], [2.16, 10.33, 3.328], [4.956, 2.504, 3.332], [2.253, 0.703, 6.102], [2.337, 3.367, 4.867], [4.054, 5.835, 5.327], [1.056, 5.228, 8.895], [4.523, 9.078, 2.342], [9.214, 6.729, 9.186], [1.105, 5.172, 1.227], [9.653, 8.351, 0.909], [3.528, 9.938, 8.523], [0.183, 8.222, 3.864], [7.851, 4.138, 9.804], [9.259, 0.341, 10.696], [6.288, 3.904, 5.556], [3.953, 6.132, 2.203]]}}, "run_times": ["a learned potential's quench at 7 K/ps in LAMMPS, 4 melts to a run, 4 runs (398 to 401 atoms): 3,164 to 3,946 s each on 4 vCPUs (AMD EPYC, Intel Xeon).", "a learned potential's quench of 6 small cells in LAMMPS (81 atoms): 206 s on 4 vCPUs (AMD EPYC).", "r²SCAN relaxation, 6 runs (79 to 81 atoms): 27 to 114 s each on 16 vCPUs (AMD EPYC, Intel Xeon).", "r²SCAN single point, 6 runs (79 to 81 atoms): 8 to 16 s each on 16 vCPUs (AMD EPYC, Intel Xeon).", "HSE06 single point, 6 runs (79 to 81 atoms): 15 to 41 s each on 16 vCPUs (AMD EPYC, Intel Xeon)."]}